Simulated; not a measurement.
{"material": "Fm-3m NaCl(100) on P-4m2 InGaAs₂(001) [zincblende (100)]", "family": "junctions of semiconductors and insulators", "design": {"substrate": "InGaAs2", "film": "NaCl", "fit": 1}, "method": "One abrupt interface between two stoichiometric slabs in vacuum, at 0 K, with the film strained to the substrate. Indices are on the axes of each space group's standard setting. Each crystal was relaxed beforehand in r²SCAN+rVV10 in VASP. The learned potential PET-MAD ranked its faces and endings, and with D3 chose the arrangement, and but for magnetic metals and some other magnets set the film's thinning and inner displacements and each slab's far face, which DFT holds as they are. r²SCAN+rVV10 in our DFT code (PAW, 480 eV, dipole correction) relaxed up to 6 Å on each side of the interface, and the same atoms of each slab alone, for up to three pairs of endings. The values are those of the pair with the highest work of separation less the cost of its two cuts, which is the potential's less what the bare slabs gain in DFT. Band edges are those of the unstrained bulk crystals in HSE06, plus any spin–orbit shift from r²SCAN in VASP, lined up by the atoms' potentials in each slab's middle, and followed to the interface along any field there.", "check_against_measurements": {"summary": "The valence offsets were compared with published measurements on 103 pairs, whatever face was measured, and the conduction offsets on 40, many of them derived from measured gaps. They were 0.91 and 0.93 eV off (root mean square). Half of the valence offsets were within 0.38 eV, but 19 missed by over 1 eV, and the worst by 3.9 eV. Sorted afterwards, those with a face that is said to be made neutral by a partly filled plane, or with a warning of a field, did no better than predicting no change, and those with a gap of over 6 eV were about 1.2 eV off. The work and the dipole are unchecked. About a fifth of the library was added after this comparison: most of its magnets, ordered alloys and semimetals, every crystal of over 24 atoms, and those with Pr, Nd or a noble gas.", "properties": {"valence offset": {"bar": "missed, with a mean error in a change of 0.92 eV, against a bar of 0.35 and 1.76 for predicting no change", "least_change_taken_as_resolved": "0.95 eV"}, "conduction offset": {"bar": "missed, with a mean error in a change of 0.70 eV, against a bar of 0.35 and 1.42 for predicting no change", "least_change_taken_as_resolved": "0.95 eV"}}}, "warnings": ["Under this face, InGaAs₂'s ordered cell has planes with unlike shares of In and Ga, where a random alloy's are alike. So its bare levels and the values belong to this ordering and ending, and needn't be the alloy's.", "InGaAs₂ is a small ordered cell, which stands for a crystal whose mixed atoms are usually disordered. Its gap and band edges may differ from a random one's by a few tenths of an eV.", "Nothing tests how far the two crystals would react in time, or whether this interface could be grown. Other faces, endings or oxygen contents can give very different values."], "caution": "Some of these results are doubtful; see the notes after them.", "substrate": {"formula": "InGaAs2", "space_group": "P-4m2", "lattice_lengths_A": [4.129, 4.129, 5.929], "face": "(001)", "cells_in_the_ending": 2, "outer_planes_before_relaxing": "Ga, As₂ at 1.4 Å, In₂ at 3.0 Å", "on_the_relaxed_bare_face": "each element's outermost atom lies at a depth of 0.0 Å for Ga, 0.0 Å for As and 1.7 Å for In", "hse06_gap_eV": 0.56, "r2scan_rvv10_gap_without_spin_orbit_coupling_eV": 0.33, "spin_orbit_coupling_included": true, "bare_ionisation_energy_eV": 4.89, "bare_electron_affinity_eV": 4.33}, "film": {"formula": "NaCl", "space_group": "Fm-3m", "lattice_lengths_A": [5.551, 5.551, 5.551], "face": "(100)", "cells_in_the_ending": 1, "outer_planes_before_relaxing": "NaCl, NaCl at 2.8 Å", "on_the_relaxed_bare_face": "each element's outermost atom lies at a depth of 0.0 Å for Cl and 0.1 Å for Na", "note": "The lattice lengths are the unstrained crystal's, and the bare levels the strained film's.", "hse06_gap_eV": 6.69, "r2scan_rvv10_gap_without_spin_orbit_coupling_eV": 6.02, "spin_orbit_coupling_included": false, "bare_ionisation_energy_eV": 7.57, "bare_electron_affinity_eV": 0.88}, "fit": "9 cells of NaCl(100) on 8 of InGaAs₂(001), with [01-1] along [110], in 136.4 Å² and 254 atoms; the film is strained by −0.8% and −0.8% in the plane and +0.6% along its normal", "values": {"valence_offset_eV": -3.38, "conduction_offset_eV": 2.74, "work_of_separation_J_per_m2": 0.22, "shortest_distance_across_A": 2.61, "interface_dipole_eV": -0.7, "alignment": "straddling (type I), with the lower conduction edge in InGaAs₂ and the higher valence edge in InGaAs₂"}, "standard_errors": {"work_of_separation_J_per_m2": 0.02, "valence_offset_eV": 0.05, "conduction_offset_eV": 0.05, "interface_dipole_eV": 0.13, "shortest_distance_across_A": 0.14}, "definitions": {"valence_offset_eV": "The film's valence edge less the substrate's.", "conduction_offset_eV": "The film's conduction edge less the substrate's.", "work_of_separation_J_per_m2": "The energy to part the interface into two relaxed slabs, with the film still strained.", "shortest_distance_across_A": "The shortest distance between an atom of the substrate and one of the film.", "interface_dipole_eV": "How far joining raises the film's levels against the substrate's, from where a common vacuum level puts them.", "standard_errors": "Rough allowances for tied endings, a field in a slab, charge in r²SCAN's bands or a semimetal's gap on the k-mesh. They aren't statistical, and leave out the method's own error."}, "search": ["the learned potential PET-MAD, with D3's dispersion, relaxed 32 placings of 2 pairs of endings, and has a work of separation of 0.25 J/m² for this one", "InGaAs₂(001) is made neutral by a partly filled outer plane, and ends, before relaxing and in 2 cells of its face, in Ga, As₂ at 1.4 Å, In₂ at 3.0 Å", "NaCl ends, before relaxing and in one cell of its face, in NaCl, NaCl at 2.8 Å", "InGaAs₂'s indices are on its ordered cell's axes, and its (001) is the (100) face of its parent zincblende"], "other_endings": ["in the same DFT with InGaAs₂ ending in In, As₂ at 1.6 Å, Ga₂ at 3.0 Å, which ranks 0.00 J/m² behind: valence offset −3.48 eV, conduction offset +2.65 eV, dipole −0.44 eV and work of separation 0.26 J/m², with a bare ionisation energy of 4.53 eV for InGaAs₂ and Cl–In nearest across (its joined cell's furthest atom, of In, moved 1.23 Å; less sure, for a rearranged joined cell)", "another pair of endings ties with the first, in this ranking or in the potential's alone, so its values could have come first"], "bonding": "shortest distance across 2.61 Å (Cl–Ga, the film's atom first); contacts within 1.17 times their covalent radii and 0.7 Å of both atoms' shortest: Cl–Ga 0.7 per nm² at 2.61 Å, Na–As 0.7 per nm² at 3.24 Å", "structure": {"cell_A": [[8.257, 8.257, 0.0], [-8.257, 8.257, 0.0], [0.0, 0.0, 56.0]], "symbols": "Ga As As In In As As Ga Ga As As In In As As Ga Ga As As In In As As Ga Ga As As In In As As Ga Ga As As In In As As Ga Ga As As In In As As Ga Ga As As In In As As Ga Ga As As In In As As Ga Ga As As In In As As Ga Ga As As In In As As Ga Ga As As In In As As Ga Ga As As In In As As Ga Ga As As In In As As Ga Ga As As In In As As Ga Ga As As In In As As Ga Ga As As In In As As Ga Na Cl Na Cl Na Cl Na Cl Na Cl Na Cl Na Cl Na Cl Na Cl Na Cl Na Cl Na Cl Na Cl Na Cl Na Cl Na Cl Na Cl Na Cl Na Cl Na Cl Na Cl Na Cl Na Cl Na Cl Na Cl Na Cl Na Cl Na Cl Na Cl Na Cl Na Cl Na Cl Na Cl Na Cl Na Cl Na Cl Na Cl Na Cl Na Cl Na Cl Na Cl Na Cl Na Cl Na Cl Na Cl Na Cl Na Cl Na Cl Na Cl Na Cl Na Cl Na Cl Na Cl Na Cl Na Cl Na Cl Na Cl Na Cl Na Cl Na Cl Na Cl Na Cl Na Cl", "substrate_atoms": 128, "positions_from_the_learned_potential_A": [[-2.06, 6.19, 7.38], [2.06, 4.36, 7.41], [-2.07, 3.89, 7.41], [-0.0, 16.51, 9.1], [-0.0, 4.12, 9.1], [0.0, 6.19, 10.72], [-0.0, 2.06, 10.72], [-2.06, 6.19, 12.07], [-2.06, 2.06, 12.07], [2.06, 4.13, 13.43], [-2.06, 4.13, 13.43], [0.0, 0.0, 15.04], [0.0, 4.13, 15.04], [0.0, 6.19, 16.64], [0.0, 2.06, 16.64], [-2.06, 6.19, 18.0], [-2.06, 2.06, 18.0], [2.06, 4.13, 19.36], [-2.06, 4.13, 19.36], [0.0, 0.0, 20.96], [0.0, 4.13, 20.96], [0.0, 6.19, 22.57], [0.0, 2.06, 22.57], [-2.06, 6.19, 23.93], [-2.06, 2.06, 23.93], [2.1, 4.12, 25.34], [-2.04, 4.13, 25.28], [0.02, 16.48, 26.93], [0.02, 4.16, 26.92], [-0.3, 6.25, 28.54], [0.14, 2.06, 28.63], [6.11, 10.32, 28.51], [-6.19, 10.32, 7.38], [-2.07, 8.48, 7.41], [-6.19, 8.02, 7.41], [4.13, 12.38, 9.1], [-4.13, 8.25, 9.1], [-4.12, 10.32, 10.72], [-4.13, 6.19, 10.72], [2.06, 2.06, 12.07], [-6.19, 6.19, 12.07], [-2.06, 8.26, 13.43], [-6.19, 8.26, 13.43], [-4.13, 4.13, 15.04], [-4.13, 8.26, 15.04], [-4.13, 10.32, 16.64], [-4.13, 6.19, 16.64], [2.06, 2.06, 18.0], [-6.19, 6.19, 18.0], [-2.06, 8.26, 19.36], [-6.19, 8.26, 19.36], [-4.13, 4.13, 20.96], [-4.13, 8.26, 20.96], [-4.13, 10.32, 22.57], [-4.13, 6.19, 22.57], [2.06, 2.06, 23.93], [-6.19, 6.19, 23.93], [-2.12, 8.26, 25.29], [-6.16, 8.26, 25.34], [-4.15, 4.17, 26.82], [-4.11, 8.25, 27.02], [-4.13, 10.32, 28.74], [-3.95, 6.1, 28.61], [1.99, 14.13, 28.96], [2.06, 10.32, 7.38], [6.19, 8.48, 7.41], [2.06, 8.02, 7.41], [-4.13, 12.38, 9.1], [4.13, 8.25, 9.1], [4.13, 10.32, 10.72], [4.13, 6.19, 10.72], [2.06, 10.32, 12.07], [2.06, 6.19, 12.07], [6.19, 8.26, 13.43], [2.06, 8.26, 13.43], [4.13, 4.13, 15.04], [4.13, 8.26, 15.04], [4.13, 10.32, 16.64], [4.13, 6.19, 16.64], [2.06, 10.32, 18.0], [2.06, 6.19, 18.0], [6.19, 8.26, 19.36], [2.06, 8.26, 19.36], [4.13, 4.13, 20.96], [4.13, 8.26, 20.96], [4.13, 10.32, 22.57], [4.13, 6.19, 22.57], [2.06, 10.32, 23.93], [2.06, 6.19, 23.93], [6.22, 8.26, 25.28], [2.06, 8.25, 25.23], [-4.11, 12.39, 27.03], [4.11, 8.22, 26.82], [3.83, 10.32, 28.43], [4.3, 6.27, 28.61], [1.99, 6.49, 28.98], [-2.06, 14.45, 7.38], [2.06, 12.61, 7.41], [-2.07, 12.15, 7.41], [-0.0, 8.25, 9.1], [-0.0, 12.38, 9.1], [0.0, 14.45, 10.72], [-0.0, 10.31, 10.72], [-2.06, 14.45, 12.07], [-2.06, 10.32, 12.07], [2.06, 12.39, 13.43], [-2.06, 12.39, 13.43], [0.0, 8.26, 15.04], [0.0, 12.39, 15.04], [0.0, 14.45, 16.64], [-0.0, 10.32, 16.64], [-2.06, 14.45, 18.0], [-2.06, 10.32, 18.0], [2.06, 12.39, 19.36], [-2.06, 12.39, 19.36], [0.0, 8.26, 20.96], [0.0, 12.39, 20.96], [0.0, 14.45, 22.57], [-0.0, 10.32, 22.57], [-2.06, 14.45, 23.93], [-2.06, 10.32, 23.93], [2.06, 12.39, 25.23], [-2.12, 12.38, 25.29], [-0.0, 8.25, 26.81], [-0.0, 12.39, 26.81], [-0.29, 14.39, 28.54], [0.46, 10.32, 28.4], [-1.79, 10.31, 29.04], [-3.74, 4.76, 48.51], [1.76, 13.02, 48.62], [1.77, 13.03, 45.8], [-6.5, 7.52, 45.77], [-1.0, 13.02, 42.99], [1.76, 13.02, 42.99], [1.76, 13.02, 40.2], [1.76, 10.27, 40.2], [-1.0, 13.02, 37.41], [1.76, 13.02, 37.41], [1.77, 12.99, 34.68], [-0.95, 13.0, 34.5], [-1.08, 13.16, 31.69], [1.82, 13.13, 31.29], [-0.99, 7.52, 48.51], [-3.74, 7.52, 48.62], [-3.74, 7.52, 45.8], [-3.74, 10.27, 45.77], [-6.5, 7.51, 42.99], [-3.75, 7.51, 42.99], [-3.75, 7.51, 40.2], [-3.75, 4.76, 40.2], [-6.5, 7.51, 37.41], [-3.75, 7.51, 37.41], [-3.73, 7.52, 34.65], [-6.51, 7.47, 34.66], [-6.51, 7.64, 31.99], [-3.79, 7.55, 31.92], [1.76, 10.27, 48.51], [-0.99, 10.27, 48.62], [-0.98, 10.27, 45.8], [-0.99, 13.02, 45.77], [-3.75, 10.27, 42.99], [-1.0, 10.27, 42.99], [-1.0, 10.27, 40.2], [-1.0, 7.51, 40.2], [-3.75, 10.27, 37.41], [-1.0, 10.27, 37.41], [-1.01, 10.27, 34.61], [-3.74, 10.27, 34.65], [-3.93, 10.28, 31.89], [-1.22, 10.27, 31.52], [-0.99, 2.01, 48.51], [4.51, 10.27, 48.62], [4.52, 10.27, 45.8], [-3.74, 4.76, 45.77], [1.76, 10.27, 42.99], [4.51, 10.27, 42.99], [4.51, 10.27, 40.2], [4.51, 7.51, 40.2], [1.76, 10.27, 37.41], [4.51, 10.27, 37.41], [4.5, 10.27, 34.61], [1.71, 10.27, 34.32], [1.92, 10.29, 31.33], [4.59, 10.28, 31.9], [1.76, 4.76, 48.51], [-0.99, 4.76, 48.62], [-0.98, 4.77, 45.8], [-0.99, 7.52, 45.77], [-3.75, 4.76, 42.99], [-1.0, 4.76, 42.99], [-1.0, 4.76, 40.2], [-1.0, 2.01, 40.2], [-3.75, 4.76, 37.41], [-1.0, 4.76, 37.41], [-1.01, 4.76, 34.63], [-3.78, 4.77, 34.58], [-3.64, 4.8, 31.76], [-0.95, 4.72, 31.87], [4.51, 7.52, 48.51], [1.76, 7.52, 48.62], [1.77, 7.52, 45.8], [1.76, 10.27, 45.77], [-1.0, 7.51, 42.99], [1.76, 7.51, 42.99], [1.76, 7.51, 40.2], [1.76, 4.76, 40.2], [-1.0, 7.51, 37.41], [1.76, 7.51, 37.41], [1.76, 7.55, 34.67], [-0.95, 7.54, 34.5], [-1.09, 7.38, 31.66], [1.83, 7.44, 31.32], [-6.5, 7.52, 48.51], [7.27, 7.52, 48.62], [7.27, 7.52, 45.8], [-0.99, 2.01, 45.77], [4.51, 7.51, 42.99], [7.26, 7.51, 42.99], [7.26, 7.51, 40.2], [-1.0, 13.02, 40.2], [4.51, 7.51, 37.41], [7.26, 7.51, 37.41], [7.24, 7.52, 34.64], [4.47, 7.52, 34.58], [4.62, 7.49, 31.75], [7.3, 7.57, 31.89], [-3.74, 10.27, 48.51], [1.76, 2.01, 48.62], [1.77, 2.02, 45.8], [1.76, 4.76, 45.77], [-1.0, 2.01, 42.99], [1.76, 2.01, 42.99], [1.76, 2.01, 40.2], [-6.5, 7.51, 40.2], [-1.0, 2.01, 37.41], [1.76, 2.01, 37.41], [1.75, 2.01, 34.7], [-1.0, 2.01, 34.68], [-0.95, 2.02, 31.92], [1.72, 2.02, 32.0], [-0.99, 13.02, 48.51], [4.51, 4.76, 48.62], [4.52, 4.77, 45.8], [4.51, 7.52, 45.77], [1.76, 4.76, 42.99], [4.51, 4.76, 42.99], [4.51, 4.76, 40.2], [-3.75, 10.27, 40.2], [1.76, 4.76, 37.41], [4.51, 4.76, 37.41], [4.52, 4.76, 34.64], [1.75, 4.81, 34.66], [1.76, 4.66, 31.99], [4.47, 4.75, 31.91]], "relaxed_positions_A": [[-2.06, 6.19, 7.38], [2.06, 4.36, 7.41], [-2.07, 3.89, 7.41], [-0.0, 16.51, 9.1], [-0.0, 4.12, 9.1], [0.0, 6.19, 10.72], [-0.0, 2.06, 10.72], [-2.06, 6.19, 12.07], [-2.06, 2.06, 12.07], [2.06, 4.13, 13.43], [-2.06, 4.13, 13.43], [0.0, 0.0, 15.04], [0.0, 4.13, 15.04], [0.0, 6.19, 16.64], [0.0, 2.06, 16.64], [-2.06, 6.19, 18.0], [-2.06, 2.06, 18.0], [2.06, 4.13, 19.36], [-2.06, 4.13, 19.36], [0.0, 0.0, 20.96], [0.0, 4.13, 20.96], [0.0, 6.19, 22.57], [0.0, 2.06, 22.57], [-2.06, 6.19, 23.93], [-2.06, 2.06, 23.93], [2.08, 4.13, 25.33], [-2.04, 4.13, 25.29], [0.0, 16.48, 26.93], [0.01, 4.17, 26.93], [-0.28, 6.25, 28.57], [0.16, 2.06, 28.62], [6.12, 10.32, 28.58], [-6.19, 10.32, 7.38], [-2.07, 8.48, 7.41], [-6.19, 8.02, 7.41], [4.13, 12.38, 9.1], [-4.13, 8.25, 9.1], [-4.12, 10.32, 10.72], [-4.13, 6.19, 10.72], [2.06, 2.06, 12.07], [-6.19, 6.19, 12.07], [-2.06, 8.26, 13.43], [-6.19, 8.26, 13.43], [-4.13, 4.13, 15.04], [-4.13, 8.26, 15.04], [-4.13, 10.32, 16.64], [-4.13, 6.19, 16.64], [2.06, 2.06, 18.0], [-6.19, 6.19, 18.0], [-2.06, 8.26, 19.36], [-6.19, 8.26, 19.36], [-4.13, 4.13, 20.96], [-4.13, 8.26, 20.96], [-4.13, 10.32, 22.57], [-4.13, 6.19, 22.57], [2.06, 2.06, 23.93], [-6.19, 6.19, 23.93], [-2.1, 8.25, 25.3], [-6.18, 8.26, 25.33], [-4.14, 4.15, 26.82], [-4.13, 8.23, 26.98], [-4.22, 10.32, 28.69], [-3.94, 6.11, 28.61], [2.01, 14.2, 28.9], [2.06, 10.32, 7.38], [6.19, 8.48, 7.41], [2.06, 8.02, 7.41], [-4.13, 12.38, 9.1], [4.13, 8.25, 9.1], [4.13, 10.32, 10.72], [4.13, 6.19, 10.72], [2.06, 10.32, 12.07], [2.06, 6.19, 12.07], [6.19, 8.26, 13.43], [2.06, 8.26, 13.43], [4.13, 4.13, 15.04], [4.13, 8.26, 15.04], [4.13, 10.32, 16.64], [4.13, 6.19, 16.64], [2.06, 10.32, 18.0], [2.06, 6.19, 18.0], [6.19, 8.26, 19.36], [2.06, 8.26, 19.36], [4.13, 4.13, 20.96], [4.13, 8.26, 20.96], [4.13, 10.32, 22.57], [4.13, 6.19, 22.57], [2.06, 10.32, 23.93], [2.06, 6.19, 23.93], [6.21, 8.25, 25.29], [2.06, 8.25, 25.24], [-4.13, 12.42, 26.99], [4.11, 8.23, 26.84], [3.84, 10.33, 28.47], [4.3, 6.27, 28.62], [2.0, 6.47, 28.97], [-2.06, 14.45, 7.38], [2.06, 12.61, 7.41], [-2.07, 12.15, 7.41], [-0.0, 8.25, 9.1], [-0.0, 12.38, 9.1], [0.0, 14.45, 10.72], [-0.0, 10.31, 10.72], [-2.06, 14.45, 12.07], [-2.06, 10.32, 12.07], [2.06, 12.39, 13.43], [-2.06, 12.39, 13.43], [0.0, 8.26, 15.04], [0.0, 12.39, 15.04], [0.0, 14.45, 16.64], [0.0, 10.32, 16.64], [-2.06, 14.45, 18.0], [-2.06, 10.32, 18.0], [2.06, 12.39, 19.36], [-2.06, 12.39, 19.36], [0.0, 8.26, 20.96], [0.0, 12.39, 20.96], [0.0, 14.45, 22.57], [0.0, 10.32, 22.57], [-2.06, 14.45, 23.93], [-2.06, 10.32, 23.93], [2.06, 12.39, 25.24], [-2.11, 12.39, 25.3], [0.0, 8.24, 26.83], [-0.0, 12.4, 26.83], [-0.28, 14.4, 28.57], [0.37, 10.32, 28.46], [-1.91, 10.32, 28.82], [-3.73, 4.77, 48.55], [1.78, 13.02, 48.66], [1.78, 13.03, 45.83], [-6.48, 7.52, 45.8], [-0.98, 13.02, 43.03], [1.77, 13.02, 43.03], [1.77, 13.02, 40.23], [1.77, 10.27, 40.23], [-0.98, 13.02, 37.44], [1.77, 13.02, 37.44], [1.78, 13.0, 34.63], [-0.94, 13.01, 34.59], [-1.01, 13.1, 31.73], [1.83, 13.09, 31.45], [-0.98, 7.52, 48.55], [-3.73, 7.52, 48.66], [-3.72, 7.52, 45.83], [-3.73, 10.27, 45.8], [-6.48, 7.52, 43.03], [-3.73, 7.52, 43.03], [-3.73, 7.52, 40.23], [-3.73, 4.76, 40.23], [-6.48, 7.52, 37.44], [-3.73, 7.52, 37.44], [-3.71, 7.52, 34.66], [-6.48, 7.48, 34.7], [-6.48, 7.6, 31.99], [-3.75, 7.55, 31.94], [1.78, 10.27, 48.55], [-0.98, 10.27, 48.66], [-0.97, 10.28, 45.83], [-0.98, 13.02, 45.8], [-3.73, 10.27, 43.03], [-0.98, 10.27, 43.03], [-0.98, 10.27, 40.23], [-0.98, 7.52, 40.23], [-3.73, 10.27, 37.44], [-0.98, 10.27, 37.44], [-0.99, 10.27, 34.61], [-3.72, 10.27, 34.7], [-3.81, 10.27, 31.9], [-1.07, 10.27, 31.76], [-0.98, 2.02, 48.55], [4.53, 10.27, 48.66], [4.54, 10.28, 45.83], [-3.73, 4.77, 45.8], [1.77, 10.27, 43.03], [4.52, 10.27, 43.03], [4.52, 10.27, 40.23], [4.52, 7.52, 40.23], [1.77, 10.27, 37.44], [4.52, 10.27, 37.44], [4.52, 10.27, 34.65], [1.76, 10.27, 34.48], [1.84, 10.3, 31.46], [4.59, 10.27, 31.94], [1.78, 4.77, 48.55], [-0.98, 4.77, 48.66], [-0.97, 4.77, 45.83], [-0.98, 7.52, 45.8], [-3.73, 4.76, 43.03], [-0.98, 4.76, 43.03], [-0.98, 4.76, 40.23], [-0.98, 2.01, 40.23], [-3.73, 4.76, 37.44], [-0.98, 4.76, 37.44], [-0.99, 4.76, 34.65], [-3.75, 4.77, 34.63], [-3.65, 4.79, 31.78], [-0.94, 4.73, 31.9], [4.53, 7.52, 48.55], [1.78, 7.52, 48.66], [1.78, 7.52, 45.83], [1.78, 10.27, 45.8], [-0.98, 7.52, 43.03], [1.77, 7.52, 43.03], [1.77, 7.52, 40.23], [1.77, 4.76, 40.23], [-0.98, 7.52, 37.44], [1.77, 7.52, 37.44], [1.78, 7.54, 34.66], [-0.93, 7.52, 34.58], [-1.04, 7.44, 31.71], [1.84, 7.46, 31.39], [-6.48, 7.52, 48.55], [7.28, 7.52, 48.66], [7.29, 7.52, 45.83], [-0.98, 2.01, 45.8], [4.52, 7.52, 43.03], [7.28, 7.52, 43.03], [7.28, 7.52, 40.23], [-0.98, 13.02, 40.23], [4.52, 7.52, 37.44], [7.28, 7.52, 37.44], [7.26, 7.52, 34.66], [4.5, 7.51, 34.63], [4.63, 7.49, 31.77], [7.32, 7.56, 31.92], [-3.73, 10.27, 48.55], [1.78, 2.01, 48.66], [1.78, 2.02, 45.83], [1.78, 4.77, 45.8], [-0.98, 2.01, 43.03], [1.77, 2.01, 43.03], [1.77, 2.01, 40.23], [-6.48, 7.52, 40.23], [-0.98, 2.01, 37.44], [1.77, 2.01, 37.44], [1.78, 2.01, 34.71], [-0.97, 2.01, 34.71], [-0.92, 2.01, 31.94], [1.77, 2.01, 32.01], [-0.98, 13.02, 48.55], [4.53, 4.77, 48.66], [4.54, 4.77, 45.83], [4.53, 7.52, 45.8], [1.77, 4.76, 43.03], [4.52, 4.76, 43.03], [4.52, 4.76, 40.23], [-3.73, 10.27, 40.23], [1.77, 4.76, 37.44], [4.52, 4.76, 37.44], [4.55, 4.76, 34.66], [1.77, 4.81, 34.69], [1.78, 4.67, 31.99], [4.51, 4.74, 31.93]], "largest_force_eV_per_A": 0.057}, "notes_on_the_results": {"known_limit": "Our DFT code often warns that a k-mesh, which is shifted off Γ, lacks the crystal's symmetry. For 107 bulk crystals with that warning, the HSE06 gaps were within 0.1 eV of VASP's. Its effect on the slabs is untested. ", "warnings": ["InGaAs₂'s bare levels, and so the dipole, are those of its partly filled plane, and may be far from a real surface's. So may the line-up, where the crystals hardly bond.", "The joined cell has rearranged, moving an atom of Ga in InGaAs₂ by 1.3 Å, and another search could end elsewhere.", "Alone, the slab of InGaAs₂ has rearranged, moving an atom of Ga by 1.2 Å, much as in the joined cell. Its bare levels are that slab's, and the work is measured against it."]}, "run_times": ["structure search with the learned potential PET-MAD and D3 (254 atoms): 634 s on 16 vCPUs (AMD EPYC).", "r²SCAN+rVV10 potentials and edges of a bulk crystal in our DFT code, 2 runs (2 to 4 atoms): 4 to 6 s each on 16 vCPUs (AMD EPYC).", "HSE06 band edges of a bulk crystal in our DFT code, 2 runs (2 to 4 atoms): 5 to 7 s each on 16 vCPUs (AMD EPYC, Intel Xeon).", "r²SCAN+rVV10 relaxation of a slab in our DFT code, 5 runs (126 to 254 atoms): 76 to 1,145 s each on 16 vCPUs (AMD EPYC, Intel Xeon).", "r²SCAN+rVV10 single point of a slab in our DFT code, 5 runs (126 to 254 atoms): 38 to 466 s each on 16 vCPUs (AMD EPYC)."]}